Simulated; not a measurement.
{"formula": "RbRaNbS4", "space_group": "P2_1/m", "property": "effective masses", "method": {"name": "r²SCAN+rVV10 without spin–orbit coupling or phonons, as the bare bands' conductivity masses, averaged over each edge's carriers at 300 K", "program": "The DFT code and BoltzTraP2 26.3.1", "known_error": "In our tests against HSE06 with spin–orbit coupling, r²SCAN's mean masses were 8% off for the electrons of 12 semiconductors and 13% off for the holes of nine, which were mostly too light."}, "notes": ["A carrier's mass is the harmonic mean over directions.", "The distance to the next band is the least at one k-point, among the states within 0.1 eV of the edge.", "Coordinates of k are in the reciprocal axes of the conventional cell.", "The remaining notes are on the crystal's structure and ground state.", "Nearly all the compounds of Ra from which the hull is built are copies of like elements' compounds, so a missing competing phase is likelier than usual.", "The gap in r²SCAN+rVV10 is typically 20 to 30% too narrow, by our tests."], "structure": {"cell": {"a": 7.173, "b": 6.984, "c": 9.264, "beta": 108.41}, "sites": [["Rb", "2e", 0.1905, 0.25, 0.422], ["Ra", "2e", 0.276, 0.25, 0.9572], ["Nb", "2e", 0.6929, 0.25, 0.7865], ["S", "2e", 0.8591, 0.25, 0.0429], ["S", "2e", 0.9046, 0.25, 0.6487], ["S", "4f", 0.5099, 0.0071, 0.2638]], "relaxed_in": "r²SCAN+rVV10", "starting_structure": "a guess, made by putting other elements into another crystal's structure, with its cell estimated from like compounds, by learned potentials and a fit to DFT's volumes"}, "values": {"electron_mass_mₑ": 1.5, "electron_masses_by_direction_mₑ": {"along b": 0.83, "at 6° from c": 2.1, "at 6° from the normal to the bc plane": 3.2}, "electron_density_of_states_mass_mₑ": 1.8, "effective_density_of_conduction_states_at_300_K_per_cm3": 5.8e+19, "conduction_bottom_at": "Γ", "distance_to_the_next_conduction_band_eV": 0.25, "hole_mass_mₑ": 1.9, "hole_masses_by_direction_mₑ": {"along b": 0.84, "at 19° from a": 3.2, "at 19° from the normal to the ab plane": 19}, "hole_density_of_states_mass_mₑ": 4.1, "effective_density_of_valence_states_at_300_K_per_cm3": 2.1e+20, "valence_top_at": "near k = (0.41, 0, 0.21)", "distance_to_the_next_valence_band_eV": 0.01}, "ground_state": {"method": "r²SCAN+rVV10", "program": "dft", "energy_above_hull_meV_per_atom": 0, "magnetic_order": "none"}, "run_times": {"this_property": ["r²SCAN+rVV10 single point with band energies, 5 runs (14 atoms, 24 k-points): from 18 s (bands at 39 k-points) to 71 s (bands at 320 k-points) on 16 vCPUs (Intel Xeon), summing to 4.7 min.", "r²SCAN+rVV10 single point with band energies (14 atoms, 24 k-points, bands at 1 k-point): 53 s on 4 vCPUs (Intel Xeon).", "BoltzTraP2, band interpolation and Boltzmann transport (14 atoms, 10 bands, 521 irreducible k-points): 4 s on 4 vCPUs (Intel Xeon).", "Together these used 79 vCPU-minutes."]}}